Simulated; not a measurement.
{"material": "R-3m NaN₃(01-12) on F-43m ZnS(100)", "family": "junctions of semiconductors and insulators", "design": {"substrate": "ZnS", "film": "NaN3", "fit": 1}, "method": "One abrupt interface between two stoichiometric slabs in vacuum, at 0 K, with the film strained to the substrate. Indices are on the axes of each space group's standard setting. Each crystal was relaxed beforehand in r²SCAN+rVV10 in VASP. The learned potential PET-MAD ranked its faces and endings, and with D3 chose the arrangement, and but for magnetic metals and some other magnets set the film's thinning and inner displacements and each slab's far face, which DFT holds as they are. r²SCAN+rVV10 in our DFT code (PAW, 480 eV, dipole correction) relaxed up to 6 Å on each side of the interface, and the same atoms of each slab alone, for up to three pairs of endings. The values are those of the pair with the highest work of separation less the cost of its two cuts, which is the potential's less what the bare slabs gain in DFT. Band edges are those of the unstrained bulk crystals in HSE06, plus any spin–orbit shift from r²SCAN in VASP, lined up by the atoms' potentials in each slab's middle, and followed to the interface along any field there.", "check_against_measurements": {"summary": "The valence offsets were compared with published measurements on 103 pairs, whatever face was measured, and the conduction offsets on 40, many of them derived from measured gaps. They were 0.91 and 0.93 eV off (root mean square). Half of the valence offsets were within 0.38 eV, but 19 missed by over 1 eV, and the worst by 3.9 eV. Sorted afterwards, those with a face that is said to be made neutral by a partly filled plane, or with a warning of a field, did no better than predicting no change, and those with a gap of over 6 eV were about 1.2 eV off. The work and the dipole are unchecked. About a fifth of the library was added after this comparison: most of its magnets, ordered alloys and semimetals, every crystal of over 24 atoms, and those with Pr, Nd or a noble gas.", "properties": {"valence offset": {"bar": "missed, with a mean error in a change of 0.92 eV, against a bar of 0.35 and 1.76 for predicting no change", "least_change_taken_as_resolved": "0.95 eV"}, "conduction offset": {"bar": "missed, with a mean error in a change of 0.70 eV, against a bar of 0.35 and 1.42 for predicting no change", "least_change_taken_as_resolved": "0.95 eV"}}}, "known_limit": "Our DFT code often warns that a k-mesh, which is shifted off Γ, lacks the crystal's symmetry. For 107 bulk crystals with that warning, the HSE06 gaps were within 0.1 eV of VASP's. Its effect on the slabs is untested.", "warnings": ["Nothing tests how far the two crystals would react in time, or whether this interface could be grown. Other faces, endings or oxygen contents can give very different values."], "caution": "Some of these results are doubtful; see the notes after them.", "substrate": {"formula": "ZnS", "space_group": "F-43m", "lattice_lengths_A": [5.37, 5.37, 5.37], "face": "(100)", "cells_in_the_ending": 2, "outer_planes_before_relaxing": "Zn, S₂ at 1.3 Å, Zn₂ at 2.7 Å", "on_the_relaxed_bare_face": "each element's outermost atom lies at a depth of 0.0 Å for Zn and 0.2 Å for S", "hse06_gap_eV": 3.4, "r2scan_rvv10_gap_without_spin_orbit_coupling_eV": 2.7, "spin_orbit_coupling_included": true, "bare_ionisation_energy_eV": 6.3, "bare_electron_affinity_eV": 2.89}, "film": {"formula": "NaN3", "space_group": "R-3m", "lattice_lengths_A": [3.551, 3.551, 15.253], "face": "(01-12)", "cells_in_the_ending": 1, "outer_planes_before_relaxing": "N, NaN at 0.4 Å, N at 0.9 Å, N at 2.9 Å", "on_the_relaxed_bare_face": "each element's outermost atom lies at a depth of 0.0 Å for N and 0.5 Å for Na", "note": "The lattice lengths are the unstrained crystal's, and the bare levels the strained film's.", "hse06_gap_eV": 5.24, "r2scan_rvv10_gap_without_spin_orbit_coupling_eV": 4.34, "spin_orbit_coupling_included": false, "bare_ionisation_energy_eV": 6.02, "bare_electron_affinity_eV": 0.78}, "fit": "3 cells of NaN₃(01-12) on 4 of ZnS(100), with [01-1-1] along [001], in 57.7 Å² and 140 atoms; the film is strained by +0.8% and −2.0% in the plane and +1.7% along its normal", "values": {"valence_offset_eV": -1.12, "conduction_offset_eV": 0.71, "work_of_separation_J_per_m2": 0.47, "shortest_distance_across_A": 2.16, "interface_dipole_eV": -1.4, "alignment": "straddling (type I), with the lower conduction edge in ZnS and the higher valence edge in ZnS"}, "standard_errors": {}, "definitions": {"valence_offset_eV": "The film's valence edge less the substrate's.", "conduction_offset_eV": "The film's conduction edge less the substrate's.", "work_of_separation_J_per_m2": "The energy to part the interface into two relaxed slabs, with the film still strained.", "shortest_distance_across_A": "The shortest distance between an atom of the substrate and one of the film.", "interface_dipole_eV": "How far joining raises the film's levels against the substrate's, from where a common vacuum level puts them."}, "search": ["the learned potential PET-MAD, with D3's dispersion, relaxed 32 placings of 2 pairs of endings, and has a work of separation of 0.53 J/m² for this one", "ZnS(100) is made neutral by a partly filled outer plane, and ends, before relaxing and in 2 cells of its face, in Zn, S₂ at 1.3 Å, Zn₂ at 2.7 Å", "NaN₃ ends, before relaxing and in one cell of its face, in N, NaN at 0.4 Å, N at 0.9 Å, N at 2.9 Å"], "other_endings": ["in the same DFT with ZnS ending in S, Zn₂ at 1.3 Å, S₂ at 2.7 Å, which ranks 0.54 J/m² behind: valence offset +2.01 eV, conduction offset +3.84 eV, dipole −0.05 eV and work of separation 0.23 J/m², with a bare ionisation energy of 8.08 eV for ZnS and Na–S nearest across (its joined cell's furthest atom, of N, moved 0.48 Å)"], "bonding": "shortest distance across 2.16 Å (N–Zn, the film's atom first); contacts within 1.17 times their covalent radii and 0.7 Å of both atoms' shortest: N–Zn 3.5 per nm² at 2.16 Å, Na–S 3.5 per nm² at 3.03–3.04 Å", "structure": {"cell_A": [[3.798, 3.798, 0.0], [-7.595, 7.595, 0.0], [0.0, 0.0, 50.4]], "symbols": "Zn S S Zn Zn S S Zn Zn S S Zn Zn S S Zn Zn S S Zn Zn S S Zn Zn S S Zn Zn S S Zn Zn S S Zn Zn S S Zn Zn S S Zn Zn S S Zn Zn S S Zn Zn S S Zn N Na N N N Na N N N Na N N N Na N N N Na N N N Na N N N Na N N N Na N N N Na N N N Na N N N Na N N N Na N N N Na N N N Na N N N Na N N N Na N N N Na N N N Na N N N Na N N N Na N N N Na N N", "substrate_atoms": 56, "positions_from_the_learned_potential_A": [[1.89, 1.9, 6.57], [-0.21, 1.9, 6.77], [0.2, 5.7, 6.77], [3.8, 3.8, 8.16], [-0.0, 3.8, 8.16], [1.9, 3.78, 9.51], [-1.9, 3.82, 9.51], [1.9, 1.9, 10.87], [-1.9, 1.9, 10.85], [-0.0, 1.9, 12.19], [0.0, 5.7, 12.19], [-3.8, 3.8, 13.54], [0.0, 3.8, 13.54], [1.9, 3.8, 14.88], [-1.9, 3.8, 14.88], [1.9, 1.9, 16.22], [-1.9, 1.9, 16.22], [0.0, 1.9, 17.57], [0.0, 5.7, 17.57], [-3.79, 3.8, 18.93], [-0.02, 3.8, 18.9], [1.88, 3.8, 20.21], [-1.89, 3.81, 20.28], [-1.89, 5.69, 21.69], [1.88, 5.69, 21.59], [0.01, 1.67, 22.91], [0.05, 5.84, 23.02], [0.15, 3.74, 23.55], [-1.9, 5.7, 6.57], [-4.01, 5.7, 6.77], [-3.59, 9.5, 6.77], [-0.0, 7.6, 8.16], [-3.8, 7.6, 8.16], [-1.9, 7.58, 9.51], [-5.7, 7.61, 9.51], [-1.9, 5.7, 10.87], [-5.7, 5.7, 10.85], [-3.8, 5.7, 12.19], [-3.8, 9.49, 12.19], [-7.6, 7.6, 13.54], [-3.8, 7.6, 13.54], [-1.9, 7.6, 14.88], [-5.7, 7.6, 14.88], [-1.9, 5.7, 16.22], [-5.7, 5.7, 16.22], [-3.8, 5.7, 17.57], [-3.8, 9.49, 17.57], [-7.59, 7.6, 18.91], [-3.77, 7.59, 18.9], [-1.9, 7.57, 20.27], [-5.67, 7.59, 20.22], [-5.68, 9.49, 21.55], [-5.69, 5.7, 21.58], [-3.84, 5.56, 23.0], [-3.8, 9.74, 22.91], [-3.94, 7.66, 23.51], [-3.35, 8.83, 43.83], [-7.32, 7.4, 43.38], [-4.13, 8.06, 43.42], [-4.92, 7.28, 43.02], [-3.91, 10.79, 41.01], [-5.31, 6.9, 40.56], [-4.68, 10.07, 40.51], [-5.46, 9.34, 40.0], [-5.7, 6.3, 38.18], [-5.98, 8.94, 37.64], [-2.81, 9.57, 37.64], [-3.71, 9.06, 37.1], [-6.17, 8.36, 35.28], [-3.91, 8.47, 34.74], [-7.08, 7.84, 34.74], [3.41, 3.52, 34.2], [-4.11, 7.89, 32.38], [-4.38, 10.54, 31.84], [-5.01, 7.37, 31.84], [-5.92, 6.85, 31.29], [-4.9, 10.12, 29.43], [-2.5, 10.07, 28.93], [-5.65, 9.42, 28.85], [-6.39, 8.72, 28.27], [-3.05, 9.55, 26.54], [-6.88, 8.3, 25.74], [-3.75, 8.75, 26.07], [-4.44, 7.93, 25.58], [-0.81, 6.3, 43.83], [-4.78, 4.87, 43.38], [-1.59, 5.53, 43.42], [-2.38, 4.75, 43.02], [-1.38, 8.26, 41.01], [-2.78, 4.37, 40.56], [-2.15, 7.54, 40.51], [-2.92, 6.81, 40.0], [-3.17, 3.76, 38.18], [-3.44, 6.41, 37.64], [-0.28, 7.04, 37.64], [-1.18, 6.52, 37.1], [-3.64, 5.83, 35.28], [-1.38, 5.94, 34.74], [-4.54, 5.31, 34.74], [-1.65, 8.59, 34.2], [-1.58, 5.36, 32.38], [-1.85, 8.01, 31.84], [-2.48, 4.84, 31.84], [-3.39, 4.32, 31.29], [-2.39, 7.59, 29.46], [0.02, 7.52, 28.96], [-3.16, 6.87, 28.94], [-3.93, 6.16, 28.42], [-0.41, 7.03, 26.61], [-4.34, 5.54, 25.99], [-1.2, 6.26, 26.21], [-1.99, 5.5, 25.82], [1.72, 3.76, 43.83], [-2.25, 2.34, 43.38], [0.94, 3.0, 43.42], [0.15, 2.22, 43.02], [1.15, 5.73, 41.01], [-0.25, 1.84, 40.56], [0.38, 5.0, 40.51], [-0.39, 4.28, 40.0], [-0.64, 1.23, 38.18], [-0.91, 3.88, 37.64], [2.25, 4.51, 37.64], [1.35, 3.99, 37.1], [-1.11, 3.3, 35.28], [1.15, 3.41, 34.74], [-2.01, 2.78, 34.74], [0.88, 6.05, 34.2], [0.95, 2.83, 32.38], [0.68, 5.47, 31.84], [0.05, 2.31, 31.84], [-0.85, 1.79, 31.29], [0.2, 5.05, 29.47], [-1.18, 1.19, 28.98], [-0.58, 4.33, 28.98], [-1.36, 3.61, 28.48], [2.21, 4.6, 26.58], [-1.89, 3.2, 26.14], [1.36, 3.97, 26.1], [0.51, 3.33, 25.61]], "relaxed_positions_A": [[1.89, 1.9, 6.57], [-0.21, 1.9, 6.77], [0.2, 5.7, 6.77], [3.8, 3.8, 8.16], [-0.0, 3.8, 8.16], [1.9, 3.78, 9.51], [-1.9, 3.82, 9.51], [1.9, 1.9, 10.87], [-1.9, 1.9, 10.85], [0.0, 1.9, 12.19], [0.0, 5.7, 12.19], [-3.8, 3.8, 13.54], [0.0, 3.8, 13.54], [1.9, 3.8, 14.88], [-1.9, 3.8, 14.88], [1.9, 1.9, 16.22], [-1.9, 1.9, 16.22], [0.0, 1.9, 17.57], [0.0, 5.7, 17.57], [-3.79, 3.8, 18.93], [-0.02, 3.8, 18.9], [1.88, 3.8, 20.22], [-1.89, 3.82, 20.28], [-1.88, 5.69, 21.7], [1.88, 5.69, 21.58], [0.01, 1.66, 22.92], [0.06, 5.85, 23.05], [0.15, 3.74, 23.53], [-1.9, 5.7, 6.57], [-4.01, 5.7, 6.77], [-3.59, 9.5, 6.77], [-0.0, 7.6, 8.16], [-3.8, 7.6, 8.16], [-1.9, 7.58, 9.51], [-5.7, 7.61, 9.51], [-1.9, 5.7, 10.87], [-5.7, 5.7, 10.85], [-3.8, 5.7, 12.19], [-3.8, 9.49, 12.19], [-7.6, 7.6, 13.54], [-3.8, 7.6, 13.54], [-1.9, 7.6, 14.88], [-5.7, 7.6, 14.88], [-1.9, 5.7, 16.22], [-5.7, 5.7, 16.22], [-3.8, 5.7, 17.57], [-3.8, 9.49, 17.57], [-7.59, 7.6, 18.91], [-3.77, 7.59, 18.9], [-1.9, 7.57, 20.28], [-5.67, 7.59, 20.22], [-5.68, 9.5, 21.55], [-5.69, 5.7, 21.57], [-3.84, 5.55, 23.01], [-3.79, 9.74, 22.92], [-3.93, 7.66, 23.49], [-3.39, 8.81, 43.82], [-7.36, 7.38, 43.38], [-4.17, 8.05, 43.42], [-4.96, 7.27, 43.02], [-3.95, 10.78, 41.0], [-5.35, 6.88, 40.56], [-4.72, 10.05, 40.5], [-5.5, 9.33, 40.0], [-5.74, 6.28, 38.18], [-6.02, 8.93, 37.64], [-2.85, 9.56, 37.64], [-3.76, 9.04, 37.1], [-6.21, 8.34, 35.28], [-3.95, 8.46, 34.74], [-7.12, 7.83, 34.74], [3.37, 3.51, 34.19], [-4.15, 7.88, 32.38], [-4.42, 10.52, 31.83], [-5.05, 7.36, 31.84], [-5.96, 6.84, 31.29], [-4.92, 10.13, 29.44], [-2.51, 10.07, 28.92], [-5.65, 9.42, 28.85], [-6.38, 8.72, 28.26], [-3.07, 9.57, 26.54], [-6.89, 8.28, 25.72], [-3.76, 8.75, 26.08], [-4.45, 7.93, 25.57], [-0.86, 6.28, 43.82], [-4.82, 4.85, 43.38], [-1.64, 5.51, 43.42], [-2.42, 4.74, 43.02], [-1.42, 8.24, 41.0], [-2.82, 4.35, 40.56], [-2.19, 7.52, 40.5], [-2.97, 6.8, 40.0], [-3.21, 3.75, 38.18], [-3.48, 6.4, 37.64], [-0.32, 7.03, 37.64], [-1.22, 6.51, 37.1], [-3.68, 5.81, 35.28], [-1.42, 5.93, 34.74], [-4.59, 5.29, 34.74], [-1.69, 8.57, 34.19], [-1.62, 5.34, 32.38], [-1.89, 7.99, 31.83], [-2.52, 4.82, 31.84], [-3.43, 4.31, 31.29], [-2.4, 7.6, 29.45], [0.02, 7.52, 28.96], [-3.17, 6.88, 28.94], [-3.94, 6.16, 28.42], [-0.41, 7.05, 26.62], [-4.35, 5.55, 25.99], [-1.21, 6.27, 26.23], [-1.99, 5.51, 25.84], [1.68, 3.75, 43.82], [-2.29, 2.32, 43.38], [0.9, 2.98, 43.42], [0.11, 2.2, 43.02], [1.11, 5.71, 41.0], [-0.29, 1.82, 40.56], [0.34, 4.99, 40.5], [-0.43, 4.26, 40.0], [-0.68, 1.22, 38.18], [-0.95, 3.87, 37.64], [2.21, 4.5, 37.64], [1.31, 3.98, 37.1], [-1.15, 3.28, 35.28], [1.11, 3.4, 34.74], [-2.05, 2.76, 34.74], [0.84, 6.04, 34.19], [0.91, 2.81, 32.38], [0.64, 5.46, 31.83], [0.01, 2.29, 31.84], [-0.9, 1.77, 31.29], [0.19, 5.06, 29.46], [-1.18, 1.2, 28.96], [-0.59, 4.33, 28.97], [-1.36, 3.6, 28.48], [2.22, 4.6, 26.57], [-1.9, 3.19, 26.11], [1.37, 3.96, 26.11], [0.52, 3.31, 25.61]], "largest_force_eV_per_A": 0.049}, "notes_on_the_results": {"warnings": ["ZnS's bare levels, and so the dipole, are those of its partly filled plane, and may be far from a real surface's. So may the line-up, where the crystals hardly bond."]}, "run_times": ["structure search with the learned potential PET-MAD and D3 (140 atoms): 548 s on 16 vCPUs (AMD EPYC).", "r²SCAN+rVV10 potentials and edges of a bulk crystal in our DFT code, 2 runs (2 to 4 atoms): 3 to 4 s each on 16 vCPUs (AMD EPYC).", "HSE06 band edges of a bulk crystal in our DFT code, 2 runs (2 to 4 atoms): 7 to 9 s each on 16 vCPUs (AMD EPYC, Intel Xeon).", "r²SCAN+rVV10 relaxation of a slab in our DFT code, 5 runs (56 to 140 atoms): 34 to 390 s each on 16 vCPUs (AMD EPYC, Intel Xeon).", "r²SCAN+rVV10 single point of a slab in our DFT code, 5 runs (56 to 140 atoms): 20 to 103 s each on 16 vCPUs (AMD EPYC, Intel Xeon)."]}